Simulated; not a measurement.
{"material": "Pm-3m TlBr(100) on P6₃mc ZnS(10-10)", "family": "junctions of semiconductors and insulators", "design": {"substrate": "ZnS P6_3mc", "film": "TlBr", "fit": 1}, "method": "One abrupt interface between two stoichiometric slabs in vacuum, at 0 K, with the film strained to the substrate. Indices are on the axes of each space group's standard setting. Each crystal was relaxed beforehand in r²SCAN+rVV10 in VASP. The learned potential PET-MAD ranked its faces and endings, and with D3 chose the arrangement, and but for magnetic metals and some other magnets set the film's thinning and inner displacements and each slab's far face, which DFT holds as they are. r²SCAN+rVV10 in our DFT code (PAW, 480 eV, dipole correction) relaxed up to 6 Å on each side of the interface, and the same atoms of each slab alone, for up to three pairs of endings. The values are those of the pair with the highest work of separation less the cost of its two cuts, which is the potential's. Band edges are those of the unstrained bulk crystals in HSE06, plus any spin–orbit shift, lined up by the atoms' potentials in each slab's middle, and followed to the interface along any field there. The spin–orbit shifts of TlBr are HSE06's own, on that build. They're how far the whole zone's edges move, against the mean potential, when the coupling is turned on. The spin–orbit shifts of ZnS are from r²SCAN in VASP.", "check_against_measurements": {"summary": "The valence offsets were compared with published measurements on 103 pairs, whatever face was measured, and the conduction offsets on 40, many of them derived from measured gaps. They were 0.91 and 0.93 eV off (root mean square). Half of the valence offsets were within 0.38 eV, but 19 missed by over 1 eV, and the worst by 3.9 eV. Sorted afterwards, those with a face that is said to be made neutral by a partly filled plane, or with a warning of a field, did no better than predicting no change, and those with a gap of over 6 eV were about 1.2 eV off. The work and the dipole are unchecked. About a fifth of the library was added after this comparison: most of its magnets, ordered alloys and semimetals, every crystal of over 24 atoms, and those with Pr, Nd or a noble gas.", "properties": {"valence offset": {"bar": "missed, with a mean error in a change of 0.92 eV, against a bar of 0.35 and 1.76 for predicting no change", "least_change_taken_as_resolved": "0.95 eV"}, "conduction offset": {"bar": "missed, with a mean error in a change of 0.70 eV, against a bar of 0.35 and 1.42 for predicting no change", "least_change_taken_as_resolved": "0.95 eV"}}}, "warnings": ["Nothing tests how far the two crystals would react in time, or whether this interface could be grown. Other faces, endings or oxygen contents can give very different values."], "caution": "Some of these results are doubtful; see the notes after them.", "substrate": {"formula": "ZnS", "space_group": "P6_3mc", "lattice_lengths_A": [3.796, 3.796, 12.425], "face": "(10-10)", "cells_in_the_ending": 1, "outer_planes_before_relaxing": "ZnS, Zn₂S₂ at 1.1 Å, ZnS at 2.2 Å", "on_the_relaxed_bare_face": "each element's outermost atom lies at a depth of 0.0 Å for S and 0.7 Å for Zn", "hse06_gap_eV": 3.44, "r2scan_rvv10_gap_without_spin_orbit_coupling_eV": 2.73, "spin_orbit_coupling_included": true, "bare_ionisation_energy_eV": 6.83, "bare_electron_affinity_eV": 3.39}, "film": {"formula": "TlBr", "space_group": "Pm-3m", "lattice_lengths_A": [3.952, 3.952, 3.952], "face": "(100)", "cells_in_the_ending": 2, "outer_planes_before_relaxing": "Tl, Br₂ at 2.0 Å", "on_the_relaxed_bare_face": "each element's outermost atom lies at a depth of 0.0 Å for Tl and 1.5 Å for Br", "note": "The lattice lengths are the unstrained crystal's, and the bare levels the strained film's.", "hse06_gap_eV": 1.81, "r2scan_rvv10_gap_without_spin_orbit_coupling_eV": 2.19, "spin_orbit_coupling_included": true, "bare_ionisation_energy_eV": 4.99, "bare_electron_affinity_eV": 3.19}, "fit": "6 cells of TlBr(100) on 2 of ZnS(10-10), with [001] along [1-210], in 94.3 Å² and 156 atoms; the film is strained by +4.8% and −4.0% in the plane and −0.5% along its normal", "values": {"valence_offset_eV": 0.27, "conduction_offset_eV": -1.37, "work_of_separation_J_per_m2": 0.4, "shortest_distance_across_A": 2.49, "interface_dipole_eV": -1.57, "alignment": "straddling (type I), with the lower conduction edge in TlBr and the higher valence edge in TlBr"}, "standard_errors": {}, "definitions": {"valence_offset_eV": "The film's valence edge less the substrate's.", "conduction_offset_eV": "The film's conduction edge less the substrate's.", "work_of_separation_J_per_m2": "The energy to part the interface into two relaxed slabs, with the film still strained.", "shortest_distance_across_A": "The shortest distance between an atom of the substrate and one of the film.", "interface_dipole_eV": "How far joining raises the film's levels against the substrate's, from where a common vacuum level puts them."}, "search": ["the learned potential PET-MAD, with D3's dispersion, relaxed 32 placings, and has a work of separation of 0.39 J/m² for this one", "ZnS ends, before relaxing and in one cell of its face, in ZnS, Zn₂S₂ at 1.1 Å, ZnS at 2.2 Å", "TlBr(100) is made neutral by a partly filled outer plane, and ends, before relaxing and in 2 cells of its face, in Tl, Br₂ at 2.0 Å", "this ZnS is the 4H polytype, with four planes of anions to a repeat"], "other_endings": [], "bonding": "shortest distance across 2.49 Å (Br–Zn, the film's atom first); contacts within 1.17 times their covalent radii and 0.7 Å of both atoms' shortest: Br–Zn 2.1 per nm² at 2.49 Å, Tl–S 1.1 per nm² at 2.89 Å, Tl–Zn 1.1 per nm² at 3.05 Å", "structure": {"cell_A": [[-7.592, 0.0, 0.0], [-3.796, -12.425, 0.0], [0.0, 0.0, 53.76]], "symbols": "Zn S Zn Zn S S Zn S Zn S Zn Zn S S Zn S Zn S Zn Zn S S Zn S Zn S Zn Zn S S Zn S Zn S Zn Zn S S Zn S Zn S Zn Zn S S Zn S Zn S Zn Zn S S Zn S Zn S Zn Zn S S Zn S Zn S Zn Zn S S Zn S Zn S Zn Zn S S Zn S Zn S Zn Zn S S Zn S Zn S Zn Zn S S Zn S Tl Br Br Tl Tl Br Br Tl Tl Br Br Tl Tl Br Br Tl Tl Br Br Tl Tl Br Br Tl Tl Br Br Tl Tl Br Br Tl Tl Br Br Tl Tl Br Br Tl Tl Br Br Tl Tl Br Br Tl Tl Br Br Tl Tl Br Br Tl Tl Br Br Tl", "substrate_atoms": 96, "positions_from_the_learned_potential_A": [[-7.59, -9.76, 7.64], [-7.6, -11.8, 6.96], [-5.7, -0.19, 8.02], [-5.7, -6.42, 8.77], [-5.7, -2.47, 8.09], [-5.7, -8.59, 8.19], [-3.8, -2.88, 9.24], [-3.8, -5.4, 9.35], [-5.7, -9.45, 10.47], [-5.7, -11.73, 10.34], [-7.59, -0.02, 11.49], [-7.59, -6.23, 11.55], [-7.59, -2.34, 11.52], [-7.59, -8.56, 11.48], [-5.69, -3.11, 12.6], [-5.69, -5.44, 12.6], [-7.59, -9.32, 13.69], [-7.59, -11.65, 13.69], [-5.69, -0.0, 14.79], [-5.69, -6.22, 14.79], [-5.69, -2.33, 14.79], [-5.69, -8.54, 14.79], [-3.8, -3.11, 15.88], [-3.8, -5.44, 15.88], [-5.69, -9.32, 16.98], [-5.69, -11.65, 16.98], [-7.59, -0.0, 18.08], [-7.59, -6.22, 18.08], [-7.59, -2.33, 18.08], [-7.59, -8.54, 18.08], [-5.69, -3.11, 19.17], [-5.69, -5.44, 19.17], [-7.59, -9.32, 20.27], [-7.59, -11.65, 20.27], [-5.69, -0.01, 21.32], [-5.69, -6.24, 21.36], [-5.68, -2.33, 21.36], [-5.69, -8.56, 21.35], [-3.81, -3.2, 22.44], [-3.8, -5.5, 22.47], [-5.68, -9.14, 23.61], [-5.69, -11.61, 23.56], [-7.57, -0.19, 24.21], [-7.55, -6.24, 24.72], [-7.52, -2.39, 24.61], [-7.63, -8.55, 24.66], [-5.71, -3.3, 25.83], [-5.67, -5.55, 25.9], [-3.8, -9.76, 7.64], [-3.8, -11.8, 6.96], [-1.9, -0.19, 8.02], [-9.49, -6.42, 8.77], [-1.9, -2.47, 8.09], [-9.49, -8.59, 8.19], [-7.59, -2.88, 9.24], [-7.6, -5.4, 9.35], [-9.49, -9.45, 10.47], [-9.49, -11.73, 10.34], [-3.8, -0.02, 11.49], [-3.8, -6.23, 11.55], [-3.8, -2.34, 11.52], [-3.8, -8.56, 11.48], [-1.9, -3.11, 12.6], [-1.9, -5.44, 12.6], [-3.8, -9.32, 13.69], [-3.8, -11.65, 13.69], [-1.9, -0.0, 14.79], [-9.49, -6.22, 14.79], [-1.9, -2.33, 14.79], [-9.49, -8.54, 14.79], [-7.59, -3.11, 15.88], [-7.59, -5.44, 15.88], [-9.49, -9.32, 16.98], [-9.49, -11.65, 16.98], [-3.8, -0.0, 18.08], [-3.8, -6.22, 18.08], [-3.8, -2.33, 18.08], [-3.8, -8.54, 18.08], [-1.9, -3.11, 19.17], [-1.9, -5.44, 19.17], [-3.8, -9.32, 20.27], [-3.8, -11.65, 20.27], [-1.9, -0.02, 21.33], [-9.49, -6.23, 21.37], [-1.9, -2.34, 21.38], [-9.5, -8.55, 21.36], [-7.57, -3.19, 22.4], [-7.58, -5.48, 22.46], [-9.57, -9.14, 23.62], [-9.48, -11.58, 23.52], [-3.8, -0.22, 24.15], [-3.81, -6.29, 24.72], [-3.85, -2.39, 24.65], [-3.83, -8.61, 24.82], [-1.87, -3.17, 25.6], [-1.89, -5.43, 25.73], [-6.69, -4.9, 46.8], [-8.6, -6.97, 45.25], [-1.0, -2.83, 45.25], [-6.69, -4.9, 42.98], [-2.9, -4.9, 43.49], [-8.6, -6.97, 41.23], [-1.01, -2.83, 41.23], [-6.7, -4.9, 39.26], [-2.9, -4.9, 39.26], [-8.6, -6.97, 37.29], [-1.01, -2.83, 37.29], [-6.7, -4.9, 35.33], [-2.9, -4.9, 35.33], [-8.6, -6.97, 33.36], [-1.01, -2.83, 33.36], [-6.71, -4.94, 31.11], [-2.89, -5.04, 31.72], [-8.58, -6.86, 29.43], [-1.83, -1.81, 27.66], [-3.22, -4.85, 28.24], [-2.9, -9.04, 46.8], [-4.8, -11.11, 45.25], [-4.8, -6.97, 45.25], [-2.9, -9.04, 42.98], [-6.69, -9.04, 43.49], [-4.8, -11.11, 41.23], [-4.8, -6.97, 41.23], [-2.9, -9.04, 39.26], [-6.7, -9.04, 39.26], [-4.8, -11.11, 37.29], [-4.8, -6.97, 37.29], [-2.9, -9.04, 35.33], [-6.7, -9.04, 35.33], [-4.8, -11.11, 33.36], [-4.8, -6.97, 33.36], [-10.35, -9.04, 31.18], [-6.7, -9.1, 31.43], [-4.81, -11.11, 29.56], [-4.79, -7.09, 29.71], [-6.47, -8.65, 27.45], [-2.9, -0.75, 46.8], [-4.8, -2.83, 45.25], [-8.59, -11.11, 45.25], [-2.9, -0.76, 42.98], [-6.69, -0.76, 43.49], [-4.8, -2.83, 41.23], [-8.6, -11.11, 41.23], [-2.9, -0.76, 39.26], [-6.7, -0.76, 39.26], [-4.8, -2.83, 37.29], [-8.6, -11.11, 37.29], [-2.9, -0.76, 35.33], [-6.7, -0.76, 35.33], [-4.8, -2.83, 33.36], [-8.6, -11.11, 33.36], [-3.21, -0.86, 30.43], [-6.81, -0.6, 31.6], [-5.73, -2.35, 28.12], [-8.61, -10.97, 29.08], [-10.79, -12.01, 27.19]], "relaxed_positions_A": [[-7.59, -9.76, 7.64], [-7.6, -11.8, 6.96], [-5.7, -0.19, 8.02], [-5.7, -6.42, 8.77], [-5.7, -2.47, 8.09], [-5.7, -8.59, 8.19], [-3.8, -2.88, 9.24], [-3.8, -5.4, 9.35], [-5.7, -9.45, 10.47], [-5.7, -11.73, 10.34], [-7.59, -0.02, 11.49], [-7.59, -6.23, 11.55], [-7.59, -2.34, 11.52], [-7.59, -8.56, 11.48], [-5.69, -3.11, 12.6], [-5.69, -5.44, 12.6], [-7.59, -9.32, 13.69], [-7.59, -11.65, 13.69], [-5.69, -0.0, 14.79], [-5.69, -6.22, 14.79], [-5.69, -2.33, 14.79], [-5.69, -8.54, 14.79], [-3.8, -3.11, 15.88], [-3.8, -5.44, 15.88], [-5.69, -9.32, 16.98], [-5.69, -11.65, 16.98], [-7.59, -0.0, 18.08], [-7.59, -6.22, 18.08], [-7.59, -2.33, 18.08], [-7.59, -8.54, 18.08], [-5.69, -3.11, 19.17], [-5.69, -5.44, 19.17], [-7.59, -9.32, 20.27], [-7.59, -11.65, 20.27], [-5.69, -0.01, 21.32], [-5.69, -6.24, 21.36], [-5.68, -2.33, 21.36], [-5.69, -8.56, 21.35], [-3.81, -3.21, 22.44], [-3.8, -5.5, 22.48], [-5.68, -9.13, 23.62], [-5.68, -11.6, 23.57], [-7.57, -0.18, 24.24], [-7.55, -6.24, 24.74], [-7.52, -2.39, 24.61], [-7.62, -8.55, 24.68], [-5.71, -3.29, 25.83], [-5.67, -5.54, 25.92], [-3.8, -9.76, 7.64], [-3.8, -11.8, 6.96], [-1.9, -0.19, 8.02], [-9.49, -6.42, 8.77], [-1.9, -2.47, 8.09], [-9.49, -8.59, 8.19], [-7.59, -2.88, 9.24], [-7.6, -5.4, 9.35], [-9.49, -9.45, 10.47], [-9.49, -11.73, 10.34], [-3.8, -0.02, 11.49], [-3.8, -6.23, 11.55], [-3.8, -2.34, 11.52], [-3.8, -8.56, 11.48], [-1.9, -3.11, 12.6], [-1.9, -5.44, 12.6], [-3.8, -9.32, 13.69], [-3.8, -11.65, 13.69], [-1.9, -0.0, 14.79], [-9.49, -6.22, 14.79], [-1.9, -2.33, 14.79], [-9.49, -8.54, 14.79], [-7.59, -3.11, 15.88], [-7.59, -5.44, 15.88], [-9.49, -9.32, 16.98], [-9.49, -11.65, 16.98], [-3.8, -0.0, 18.08], [-3.8, -6.22, 18.08], [-3.8, -2.33, 18.08], [-3.8, -8.54, 18.08], [-1.9, -3.11, 19.17], [-1.9, -5.44, 19.17], [-3.8, -9.32, 20.27], [-3.8, -11.65, 20.27], [-1.9, -0.01, 21.34], [-9.49, -6.23, 21.37], [-1.9, -2.34, 21.38], [-9.5, -8.55, 21.36], [-7.57, -3.19, 22.4], [-7.58, -5.48, 22.47], [-9.57, -9.13, 23.63], [-9.48, -11.58, 23.53], [-3.8, -0.22, 24.16], [-3.82, -6.29, 24.74], [-3.85, -2.39, 24.65], [-3.83, -8.61, 24.84], [-1.87, -3.17, 25.6], [-1.89, -5.43, 25.75], [-6.67, -4.91, 46.7], [-8.58, -6.98, 45.15], [-0.98, -2.84, 45.15], [-6.67, -4.91, 42.88], [-2.88, -4.91, 43.39], [-8.58, -6.98, 41.13], [-0.99, -2.84, 41.13], [-6.68, -4.91, 39.17], [-2.88, -4.91, 39.17], [-8.58, -6.98, 37.2], [-0.99, -2.84, 37.2], [-6.68, -4.91, 35.23], [-2.88, -4.91, 35.23], [-8.58, -6.98, 33.27], [-0.99, -2.84, 33.27], [-6.68, -5.08, 31.19], [-2.88, -5.01, 31.63], [-8.55, -6.83, 29.42], [-1.83, -1.82, 27.7], [-3.25, -4.85, 28.23], [-2.88, -9.05, 46.7], [-4.78, -11.12, 45.15], [-4.78, -6.98, 45.15], [-2.88, -9.05, 42.88], [-6.67, -9.05, 43.39], [-4.78, -11.12, 41.13], [-4.78, -6.98, 41.13], [-2.88, -9.05, 39.17], [-6.68, -9.05, 39.17], [-4.78, -11.12, 37.2], [-4.78, -6.98, 37.2], [-2.88, -9.05, 35.23], [-6.68, -9.05, 35.23], [-4.78, -11.12, 33.27], [-4.78, -6.98, 33.27], [-10.35, -9.04, 31.13], [-6.71, -9.13, 31.37], [-4.83, -11.14, 29.53], [-4.79, -7.1, 29.68], [-6.49, -8.63, 27.46], [-2.88, -0.77, 46.7], [-4.78, -2.84, 45.15], [-8.57, -11.12, 45.15], [-2.88, -0.77, 42.88], [-6.67, -0.77, 43.39], [-4.78, -2.84, 41.13], [-8.58, -11.12, 41.13], [-2.88, -0.77, 39.17], [-6.68, -0.77, 39.17], [-4.78, -2.84, 37.2], [-8.58, -11.12, 37.2], [-2.88, -0.77, 35.23], [-6.68, -0.77, 35.23], [-4.78, -2.84, 33.27], [-8.58, -11.12, 33.27], [-3.23, -0.83, 30.35], [-6.77, -0.63, 31.51], [-5.71, -2.32, 28.12], [-8.62, -10.98, 29.04], [-10.8, -12.0, 27.18]], "largest_force_eV_per_A": 0.076}, "notes_on_the_results": {"known_limit": "The library's P6₃mc ZnS is the 4H polytype, and not wurtzite, which has the same space group.", "warnings": ["TlBr's bare levels, and so the dipole, are those of its partly filled plane, and may be far from a real surface's. So may the line-up, where the crystals hardly bond.", "The joined cell has rearranged, moving an atom of Br in TlBr by 2.1 Å, and another search could end elsewhere.", "The crystals have begun to react or mix, and the values include that. These atoms have lost at least half of their shortest bonds to their own crystal, and are bonded to the other: 1 Br of TlBr (from Tl to Zn).", "The comparison with measurements had no search of the whole zone, and took every spin–orbit shift from r²SCAN, so it doesn't test how the edges of TlBr are found here."]}, "run_times": ["structure search with the learned potential PET-MAD and D3 (156 atoms): 221 s on 16 vCPUs (AMD EPYC).", "r²SCAN+rVV10 potentials and edges of a bulk crystal in our DFT code, 2 runs (2 to 8 atoms): 5 to 7 s each on 16 vCPUs (AMD EPYC, Intel Xeon).", "HSE06 band edges of a bulk crystal in our DFT code, 2 runs (2 to 8 atoms): 5 to 20 s each on 16 vCPUs (AMD EPYC, Intel Xeon).", "r²SCAN+rVV10 relaxation of a slab in our DFT code, 3 runs (60 to 156 atoms): 44 to 165 s each on 16 vCPUs (AMD EPYC).", "r²SCAN+rVV10 single point of a slab in our DFT code, 3 runs (60 to 156 atoms): 28 to 157 s each on 16 vCPUs (AMD EPYC, Intel Xeon).", "HSE06 band edges of ZnS, at listed points and over the zone, in our DFT code (8 atoms): 13 s on 16 vCPUs (AMD EPYC).", "HSE06 band edges of TlBr, at listed points and over the zone, in our DFT code (2 atoms): 7 s on 16 vCPUs (AMD EPYC).", "HSE06 band edges of TlBr over the zone, without and with spin–orbit coupling, each started from r²SCAN, in our DFT code (2 atoms): 58 s on 16 vCPUs (Intel Xeon)."]}